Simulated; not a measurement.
{"series": "Wet etching of Ti(OH)₃–OTi(OH)₃ by HF₂⁻", "what_changes": "the number of explicit waters", "about": "These values are gathered from the members' own records, and the series may have further members that aren't given here. A pair of members is compared in the methods that have both. The methods disagree on it if two put it in opposite orders, each by more than any stated margin, and it's otherwise too close to tell if one is within that margin. Signs are counted likewise. A percentage is null where the mean size is within the margin. Agreement between methods doesn't show that they're right.", "quantities": [{"quantity": "the free-energy barrier at 25 °C, in kJ/mol, as the largest rise from the separate reactants, their complex or an intermediate", "methods_and_checks": ["Each cluster is a free molecule, whose name gives the bond that breaks after a dash, or as atoms 1 and 2 of its SMILES, and one step's rate isn't a film's etch rate. The functionals' values are def2-TZVPD single points by PySCF 2.15.1, in SMD water unless another continuum is named, on B3LYP-D4's structures, which a learned potential proposed, and with B3LYP-D4's vibrations. Any CCSD(T) is Psi4 1.11's DLPNO, with MP2's correction to the basis limit and ωB97M-V's solvation. The separate reactants are the cluster alone, and the etchant with its waters, each at 1 mol/L but for water, which is pure. Every method's barrier is along the path whose top is the lowest found by ωB97M-V, though it may start from a minimum beside that path, and every method's highest free energy is on that same path, which needn't be the lowest by the other methods. These calculations missed their check against measurements. ωB97M-V's barriers are 13 kJ/mol (17%) off on average for molecules in water, and order 49 of 53 clearly different pairs rightly, but its differences are about as far off as the measured ones are large. Against films' etch rates it's 27 kJ/mol (30%) off for Si, Ge and their compounds, and 44 (54%) too low for metals' oxides. It orders only 24 of 35 clear pairs of films rightly, and wrongly makes nitride faster than silica in dilute HF, and Ge slower than Si in H₂O₂.", "A metal starts with at most four neighbours here, fewer than it has in many solids, and so may react far more easily than its film. Its levels include its uptake of water, which is taken to be fast, so they aren't like for like with a nonmetal's. It can take up only the case's own few waters, which it shares with any second metal, so it may still have too few.", {"for": ["no further water molecules", "1 further water molecule"], "about": "The continuum alone hydrates a small ion too weakly, so with few waters the separate reactants lie too high, by tens of kJ/mol where there are none, and the levels above them are too low. The barrier can still be much higher, with so little water to carry a proton or hydrate the group that leaves."}], "members": [{"member": "no further water molecules", "note": "Binding first.", "ωB97M-V": 44.4, "PBE0-D3(BJ)": 51.8, "r²SCAN-D4": 48.9, "LC-ωPBE-D3(BJ)": 43.7, "ωB97M-V in C-PCM": 51.8}, {"member": "1 further water molecule", "note": "Binding first.", "ωB97M-V": 44.3, "PBE0-D3(BJ)": 51.0, "r²SCAN-D4": 48.0, "LC-ωPBE-D3(BJ)": 43.4, "ωB97M-V in C-PCM": 55.2}, {"member": "3 further water molecules", "note": "Binding first.", "ωB97M-V": 29.7, "PBE0-D3(BJ)": 49.1, "r²SCAN-D4": 38.3, "LC-ωPBE-D3(BJ)": 32.1, "ωB97M-V in C-PCM": 29.1}, {"member": "4 further water molecules", "note": "Binding first.", "ωB97M-V": 41.1, "PBE0-D3(BJ)": 48.4, "r²SCAN-D4": 44.4, "LC-ωPBE-D3(BJ)": 35.6, "ωB97M-V in C-PCM": 41.4}, {"member": "6 further water molecules", "note": "Binding first. Its record lists a doubt.", "ωB97M-V": 33.1, "PBE0-D3(BJ)": 38.3, "r²SCAN-D4": 37.4, "LC-ωPBE-D3(BJ)": 29.0, "ωB97M-V in C-PCM": 40.8}], "agreement": {"margin": 4.0, "all methods": {"on_each_member's_sign": {"agree": 5, "disagree": 0}, "on_each_pair's_order": {"agree": 2, "disagree": 1, "too_close_to_tell": 7}}, "PBE0-D3(BJ) against ωB97M-V": {"on_each_member's_sign": {"agree": 5, "disagree": 0}, "on_each_pair's_order": {"agree": 3, "disagree": 0, "too_close_to_tell": 7}, "mean_difference": 9.2, "mean_absolute_difference_as_percent_of_the_mean_size": 23.9, "mean_absolute_difference_in_changes_between_members_as_percent_of_their_mean_size": 71.7}, "r²SCAN-D4 against ωB97M-V": {"on_each_member's_sign": {"agree": 5, "disagree": 0}, "on_each_pair's_order": {"agree": 6, "disagree": 0, "too_close_to_tell": 4}, "mean_difference": 4.88, "mean_absolute_difference_as_percent_of_the_mean_size": 12.7, "mean_absolute_difference_in_changes_between_members_as_percent_of_their_mean_size": 28.1}, "LC-ωPBE-D3(BJ) against ωB97M-V": {"on_each_member's_sign": {"agree": 5, "disagree": 0}, "on_each_pair's_order": {"agree": 5, "disagree": 0, "too_close_to_tell": 5}, "mean_difference": -1.76, "mean_absolute_difference_as_percent_of_the_mean_size": 7.1, "mean_absolute_difference_in_changes_between_members_as_percent_of_their_mean_size": 47.3}, "ωB97M-V in C-PCM against ωB97M-V": {"on_each_member's_sign": {"agree": 5, "disagree": 0}, "on_each_pair's_order": {"agree": 5, "disagree": 0, "too_close_to_tell": 5}, "mean_difference": 5.14, "mean_absolute_difference_as_percent_of_the_mean_size": 14.0, "mean_absolute_difference_in_changes_between_members_as_percent_of_their_mean_size": 74.9}}}, {"quantity": "the path's highest free energy above the separate reactants at 25 °C, in kJ/mol", "methods_and_checks": ["Each cluster is a free molecule, whose name gives the bond that breaks after a dash, or as atoms 1 and 2 of its SMILES, and one step's rate isn't a film's etch rate. The functionals' values are def2-TZVPD single points by PySCF 2.15.1, in SMD water unless another continuum is named, on B3LYP-D4's structures, which a learned potential proposed, and with B3LYP-D4's vibrations. Any CCSD(T) is Psi4 1.11's DLPNO, with MP2's correction to the basis limit and ωB97M-V's solvation. The separate reactants are the cluster alone, and the etchant with its waters, each at 1 mol/L but for water, which is pure. Every method's barrier is along the path whose top is the lowest found by ωB97M-V, though it may start from a minimum beside that path, and every method's highest free energy is on that same path, which needn't be the lowest by the other methods. These calculations missed their check against measurements. ωB97M-V's barriers are 13 kJ/mol (17%) off on average for molecules in water, and order 49 of 53 clearly different pairs rightly, but its differences are about as far off as the measured ones are large. Against films' etch rates it's 27 kJ/mol (30%) off for Si, Ge and their compounds, and 44 (54%) too low for metals' oxides. It orders only 24 of 35 clear pairs of films rightly, and wrongly makes nitride faster than silica in dilute HF, and Ge slower than Si in H₂O₂.", "A metal starts with at most four neighbours here, fewer than it has in many solids, and so may react far more easily than its film. Its levels include its uptake of water, which is taken to be fast, so they aren't like for like with a nonmetal's. It can take up only the case's own few waters, which it shares with any second metal, so it may still have too few.", {"for": ["no further water molecules", "1 further water molecule"], "about": "The continuum alone hydrates a small ion too weakly, so with few waters the separate reactants lie too high, by tens of kJ/mol where there are none, and the levels above them are too low. The barrier can still be much higher, with so little water to carry a proton or hydrate the group that leaves."}], "members": [{"member": "no further water molecules", "ωB97M-V": -2.9, "PBE0-D3(BJ)": 1.4, "r²SCAN-D4": -12.0, "LC-ωPBE-D3(BJ)": 6.2, "ωB97M-V in C-PCM": -5.9}, {"member": "1 further water molecule", "ωB97M-V": 10.1, "PBE0-D3(BJ)": 19.8, "r²SCAN-D4": 0.8, "LC-ωPBE-D3(BJ)": 22.5, "ωB97M-V in C-PCM": 4.9}, {"member": "3 further water molecules", "ωB97M-V": 15.3, "PBE0-D3(BJ)": 24.1, "r²SCAN-D4": 2.5, "LC-ωPBE-D3(BJ)": 26.9, "ωB97M-V in C-PCM": 1.2}, {"member": "4 further water molecules", "ωB97M-V": 5.0, "PBE0-D3(BJ)": 15.5, "r²SCAN-D4": -3.6, "LC-ωPBE-D3(BJ)": 13.0, "ωB97M-V in C-PCM": -0.9}, {"member": "6 further water molecules", "ωB97M-V": -4.6, "PBE0-D3(BJ)": 7.6, "r²SCAN-D4": -12.0, "LC-ωPBE-D3(BJ)": -2.4, "ωB97M-V in C-PCM": -14.1}], "agreement": {"margin": 4.0, "all methods": {"on_each_member's_sign": {"agree": 0, "disagree": 2, "too_close_to_tell": 3}, "on_each_pair's_order": {"agree": 7, "disagree": 1, "too_close_to_tell": 2}}, "PBE0-D3(BJ) against ωB97M-V": {"on_each_member's_sign": {"agree": 3, "disagree": 1, "too_close_to_tell": 1}, "on_each_pair's_order": {"agree": 9, "disagree": 0, "too_close_to_tell": 1}, "mean_difference": 9.1, "mean_absolute_difference_as_percent_of_the_mean_size": 120.1, "mean_absolute_difference_in_changes_between_members_as_percent_of_their_mean_size": 33.1}, "r²SCAN-D4 against ωB97M-V": {"on_each_member's_sign": {"agree": 1, "disagree": 0, "too_close_to_tell": 4}, "on_each_pair's_order": {"agree": 8, "disagree": 0, "too_close_to_tell": 2}, "mean_difference": -9.44, "mean_absolute_difference_as_percent_of_the_mean_size": 124.5, "mean_absolute_difference_in_changes_between_members_as_percent_of_their_mean_size": 21.8}, "LC-ωPBE-D3(BJ) against ωB97M-V": {"on_each_member's_sign": {"agree": 3, "disagree": 0, "too_close_to_tell": 2}, "on_each_pair's_order": {"agree": 9, "disagree": 0, "too_close_to_tell": 1}, "mean_difference": 8.66, "mean_absolute_difference_as_percent_of_the_mean_size": 114.2, "mean_absolute_difference_in_changes_between_members_as_percent_of_their_mean_size": 45.5}, "ωB97M-V in C-PCM against ωB97M-V": {"on_each_member's_sign": {"agree": 2, "disagree": 0, "too_close_to_tell": 3}, "on_each_pair's_order": {"agree": 7, "disagree": 0, "too_close_to_tell": 3}, "mean_difference": -7.54, "mean_absolute_difference_as_percent_of_the_mean_size": 99.5, "mean_absolute_difference_in_changes_between_members_as_percent_of_their_mean_size": 50.2}}}]}